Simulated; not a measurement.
{"material": "R3m GeTe(11-20) on P2₁/m TiS₃(001)", "family": "junctions of semiconductors and insulators", "design": {"substrate": "TiS3", "film": "GeTe", "fit": 1}, "method": "One abrupt interface between two stoichiometric slabs in vacuum, at 0 K, with the film strained to the substrate. Indices are on the axes of each space group's standard setting. Each crystal was relaxed beforehand in r²SCAN+rVV10 in VASP. The learned potential PET-MAD ranked its faces and endings, and with D3 chose the arrangement, and but for magnetic metals and some other magnets set the film's thinning and inner displacements and each slab's far face, which DFT holds as they are. r²SCAN+rVV10 in our DFT code (PAW, 480 eV, dipole correction) relaxed up to 6 Å on each side of the interface, and the same atoms of each slab alone, for up to three pairs of endings. The values are those of the pair with the highest work of separation less the cost of its two cuts, which is the potential's less what the bare slabs gain in DFT. Band edges are those of the unstrained bulk crystals in HSE06, plus any spin–orbit shift, lined up by the atoms' potentials in each slab's middle, and followed to the interface along any field there. The spin–orbit shifts of GeTe are HSE06's own, on that build. They're how far the whole zone's edges move, against the mean potential, when the coupling is turned on.", "check_against_measurements": {"summary": "The valence offsets were compared with published measurements on 103 pairs, whatever face was measured, and the conduction offsets on 40, many of them derived from measured gaps. They were 0.91 and 0.93 eV off (root mean square). Half of the valence offsets were within 0.38 eV, but 19 missed by over 1 eV, and the worst by 3.9 eV. Sorted afterwards, those with a face that is said to be made neutral by a partly filled plane, or with a warning of a field, did no better than predicting no change, and those with a gap of over 6 eV were about 1.2 eV off. The work and the dipole are unchecked. About a fifth of the library was added after this comparison: most of its magnets, ordered alloys and semimetals, every crystal of over 24 atoms, and those with Pr, Nd or a noble gas.", "properties": {"valence offset": {"bar": "missed, with a mean error in a change of 0.92 eV, against a bar of 0.35 and 1.76 for predicting no change", "least_change_taken_as_resolved": "0.95 eV"}, "conduction offset": {"bar": "missed, with a mean error in a change of 0.70 eV, against a bar of 0.35 and 1.42 for predicting no change", "least_change_taken_as_resolved": "0.95 eV"}}}, "known_limit": "Our DFT code often warns that a k-mesh, which is shifted off Γ, lacks the crystal's symmetry. For 107 bulk crystals with that warning, the HSE06 gaps were within 0.1 eV of VASP's. Its effect on the slabs is untested.", "warnings": ["Nothing tests how far the two crystals would react in time, or whether this interface could be grown. Other faces, endings or oxygen contents can give very different values."], "caution": "Some of these results are doubtful; see the notes after them.", "substrate": {"formula": "TiS3", "space_group": "P2_1/m", "lattice_lengths_A": [4.988, 3.403, 8.81], "face": "(001)", "cells_in_the_ending": 1, "outer_planes_before_relaxing": "S₂, Ti at 1.5 Å, S at 2.4 Å", "on_the_relaxed_bare_face": "each element's outermost atom lies at a depth of 0.0 Å for S and 1.5 Å for Ti", "hse06_gap_eV": 1.09, "r2scan_rvv10_gap_without_spin_orbit_coupling_eV": 0.49, "spin_orbit_coupling_included": false, "bare_ionisation_energy_eV": 5.85, "bare_electron_affinity_eV": 4.76}, "film": {"formula": "GeTe", "space_group": "R3m", "lattice_lengths_A": [4.177, 4.177, 10.751], "face": "(11-20)", "cells_in_the_ending": 1, "outer_planes_before_relaxing": "GeTe, GeTe at 2.1 Å", "on_the_relaxed_bare_face": "each element's outermost atom lies at a depth of 0.0 Å for Te and 0.2 Å for Ge", "note": "The lattice lengths are the unstrained crystal's, and the bare levels the strained film's.", "hse06_gap_eV": 0.6, "r2scan_rvv10_gap_without_spin_orbit_coupling_eV": 0.55, "spin_orbit_coupling_included": true, "bare_ionisation_energy_eV": 4.69, "bare_electron_affinity_eV": 4.09}, "fit": "2 cells of GeTe(11-20) on 3 of TiS₃(001), with [2-201] along [1-10], in 50.9 Å² and 116 atoms; the film is strained by +0.7% and −2.4% in the plane and +1.0% along its normal", "values": {"valence_offset_eV": 0.87, "conduction_offset_eV": 0.38, "work_of_separation_J_per_m2": 0.31, "shortest_distance_across_A": 3.36, "interface_dipole_eV": -0.29, "alignment": "staggered (type II), with the lower conduction edge in TiS₃ and the higher valence edge in GeTe"}, "standard_errors": {"valence_offset_eV": 0.2, "conduction_offset_eV": 0.2, "interface_dipole_eV": 0.2}, "definitions": {"valence_offset_eV": "The film's valence edge less the substrate's.", "conduction_offset_eV": "The film's conduction edge less the substrate's.", "work_of_separation_J_per_m2": "The energy to part the interface into two relaxed slabs, with the film still strained.", "shortest_distance_across_A": "The shortest distance between an atom of the substrate and one of the film.", "interface_dipole_eV": "How far joining raises the film's levels against the substrate's, from where a common vacuum level puts them.", "standard_errors": "Rough allowances for tied endings, a field in a slab, charge in r²SCAN's bands or a semimetal's gap on the k-mesh. They aren't statistical, and leave out the method's own error."}, "search": ["the learned potential PET-MAD, with D3's dispersion, relaxed 32 placings, and has a work of separation of 0.35 J/m² for this one", "TiS₃ ends, before relaxing and in one cell of its face, in S₂, Ti at 1.5 Å, S at 2.4 Å", "GeTe ends, before relaxing and in one cell of its face, in GeTe, GeTe at 2.1 Å"], "other_endings": [], "bonding": "shortest distance across 3.36 Å (Ge–S, the film's atom first); contacts within 1.17 times their covalent radii and 0.7 Å of both atoms' shortest: none", "structure": {"cell_A": [[3.403, 4.988, 0.0], [-6.806, 4.988, 0.0], [0.0, 0.0, 60.48]], "symbols": "S S Ti S S Ti S S S S Ti S S Ti S S S S Ti S S Ti S S S S Ti S S Ti S S S S Ti S S Ti S S S S Ti S S Ti S S S S Ti S S Ti S S S S Ti S S Ti S S S S Ti S S Ti S S Ge Te Ge Te Ge Te Ge Te Ge Te Ge Te Ge Te Ge Te Ge Te Ge Te Ge Te Ge Te Ge Te Ge Te Ge Te Ge Te Ge Te Ge Te Ge Te Ge Te Ge Te Ge Te", "substrate_atoms": 72, "positions_from_the_learned_potential_A": [[-5.95, 4.88, 6.51], [-2.56, 6.91, 6.51], [-0.85, 5.89, 8.01], [-4.25, 3.4, 8.91], [-2.55, 5.89, 9.77], [-2.55, 8.38, 10.67], [-0.85, 7.36, 12.16], [-4.25, 4.4, 12.18], [-2.55, 6.02, 15.22], [-2.55, 8.05, 15.24], [-0.85, 7.02, 16.73], [-4.25, 4.53, 17.63], [-2.55, 7.02, 18.51], [-5.96, 4.53, 19.4], [-4.25, 3.51, 20.89], [-0.85, 5.53, 20.92], [-2.55, 7.16, 23.95], [-2.55, 9.18, 23.98], [-4.25, 3.17, 25.47], [-0.85, 5.67, 26.36], [-2.55, 8.15, 27.23], [-2.55, 5.66, 28.13], [-4.27, 4.64, 29.61], [-0.84, 6.67, 29.65], [0.86, 4.88, 6.51], [0.84, 1.92, 6.51], [-4.25, 5.89, 8.01], [-4.25, 8.39, 8.91], [-5.95, 5.89, 9.77], [0.85, 3.39, 10.67], [-4.25, 7.36, 12.16], [2.55, 4.4, 12.18], [-5.96, 6.02, 15.22], [0.85, 3.06, 15.24], [-4.25, 7.02, 16.73], [2.55, 4.53, 17.63], [0.85, 2.03, 18.51], [0.85, 4.53, 19.4], [-4.25, 8.49, 20.89], [-4.25, 5.53, 20.92], [0.85, 2.17, 23.95], [0.85, 4.2, 23.98], [-4.25, 8.16, 25.47], [-4.25, 5.66, 26.36], [0.85, 3.17, 27.23], [-5.95, 5.67, 28.12], [2.56, 4.65, 29.65], [-4.24, 6.68, 29.62], [-2.55, 4.88, 6.51], [-2.56, 1.92, 6.51], [-0.85, 0.9, 8.01], [-0.85, 3.4, 8.91], [0.85, 5.89, 9.77], [-2.55, 3.39, 10.67], [-0.85, 2.37, 12.16], [-0.85, 4.4, 12.18], [0.85, 6.02, 15.22], [-2.55, 3.06, 15.24], [-0.85, 2.03, 16.73], [-0.85, 4.53, 17.63], [-2.55, 2.03, 18.51], [-2.55, 4.53, 19.4], [-0.85, 3.51, 20.89], [2.55, 5.53, 20.92], [-2.55, 2.17, 23.95], [-2.55, 4.2, 23.98], [-0.85, 3.17, 25.47], [-0.85, 0.67, 26.36], [-2.55, 3.17, 27.23], [0.85, 5.66, 28.12], [-0.85, 4.63, 29.61], [-0.86, 1.7, 29.6], [2.47, 4.82, 53.72], [0.92, 2.59, 53.97], [-0.83, 3.64, 52.08], [0.9, 6.32, 51.89], [2.57, 4.7, 49.57], [0.93, 2.55, 49.63], [-0.74, 3.49, 47.58], [0.93, 6.29, 47.59], [2.66, 4.74, 45.47], [0.93, 2.55, 45.48], [-0.74, 3.49, 43.36], [0.93, 6.29, 43.37], [2.66, 4.74, 41.25], [0.93, 2.55, 41.26], [-0.74, 3.49, 39.14], [0.93, 6.29, 39.15], [2.58, 4.67, 37.12], [0.93, 2.52, 37.12], [-0.86, 3.58, 34.67], [0.87, 6.27, 34.81], [2.44, 4.75, 32.93], [0.89, 2.53, 32.8], [-0.93, 7.32, 53.72], [-2.48, 5.09, 53.97], [-4.24, 6.14, 52.08], [-2.5, 8.81, 51.89], [-0.84, 7.2, 49.57], [-2.47, 5.04, 49.63], [-4.15, 5.98, 47.58], [-2.47, 8.78, 47.59], [-0.74, 7.23, 45.47], [-2.47, 5.04, 45.48], [-4.15, 5.98, 43.36], [-2.47, 8.78, 43.37], [-0.74, 7.23, 41.25], [-2.47, 5.04, 41.26], [-4.15, 5.98, 39.14], [-2.47, 8.78, 39.15], [-0.83, 7.17, 37.12], [-2.48, 5.02, 37.11], [-4.27, 6.08, 34.67], [-2.53, 8.76, 34.81], [-0.98, 7.22, 32.92], [-2.52, 4.99, 32.83]], "relaxed_positions_A": [[-5.95, 4.88, 6.51], [-2.56, 6.91, 6.51], [-0.85, 5.89, 8.01], [-4.25, 3.4, 8.91], [-2.55, 5.89, 9.77], [-2.55, 8.38, 10.67], [-0.85, 7.36, 12.16], [-4.25, 4.4, 12.18], [-2.55, 6.02, 15.22], [-2.55, 8.05, 15.24], [-0.85, 7.02, 16.73], [-4.25, 4.53, 17.63], [-2.55, 7.02, 18.51], [-5.96, 4.53, 19.4], [-4.25, 3.51, 20.89], [-0.85, 5.53, 20.92], [-2.55, 7.16, 23.95], [-2.55, 9.18, 23.98], [-4.25, 3.17, 25.47], [-0.85, 5.67, 26.36], [-2.55, 8.16, 27.24], [-2.55, 5.66, 28.13], [-4.26, 4.64, 29.63], [-0.85, 6.67, 29.65], [0.86, 4.88, 6.51], [0.84, 1.92, 6.51], [-4.25, 5.89, 8.01], [-4.25, 8.39, 8.91], [-5.95, 5.89, 9.77], [0.85, 3.39, 10.67], [-4.25, 7.36, 12.16], [2.55, 4.4, 12.18], [-5.96, 6.02, 15.22], [0.85, 3.06, 15.24], [-4.25, 7.02, 16.73], [2.55, 4.53, 17.63], [0.85, 2.03, 18.51], [0.85, 4.53, 19.4], [-4.25, 8.49, 20.89], [-4.25, 5.53, 20.92], [0.85, 2.17, 23.95], [0.85, 4.2, 23.98], [-4.25, 8.16, 25.47], [-4.25, 5.66, 26.36], [0.85, 3.17, 27.24], [-5.95, 5.67, 28.13], [2.56, 4.64, 29.65], [-4.23, 6.68, 29.63], [-2.55, 4.88, 6.51], [-2.56, 1.92, 6.51], [-0.85, 0.9, 8.01], [-0.85, 3.4, 8.91], [0.85, 5.89, 9.77], [-2.55, 3.39, 10.67], [-0.85, 2.37, 12.16], [-0.85, 4.4, 12.18], [0.85, 6.02, 15.22], [-2.55, 3.06, 15.24], [-0.85, 2.03, 16.73], [-0.85, 4.53, 17.63], [-2.55, 2.03, 18.51], [-2.55, 4.53, 19.4], [-0.85, 3.51, 20.89], [2.55, 5.53, 20.92], [-2.55, 2.17, 23.95], [-2.55, 4.2, 23.98], [-0.85, 3.17, 25.47], [-0.85, 0.67, 26.36], [-2.55, 3.17, 27.24], [0.85, 5.66, 28.13], [-0.85, 4.63, 29.62], [-0.86, 1.69, 29.63], [2.47, 4.8, 53.71], [0.92, 2.57, 53.96], [-0.84, 3.62, 52.07], [0.9, 6.29, 51.88], [2.56, 4.68, 49.56], [0.93, 2.52, 49.62], [-0.75, 3.46, 47.57], [0.93, 6.27, 47.58], [2.65, 4.71, 45.46], [0.93, 2.52, 45.47], [-0.75, 3.46, 43.35], [0.93, 6.27, 43.36], [2.65, 4.71, 41.24], [0.93, 2.52, 41.25], [-0.75, 3.46, 39.13], [0.93, 6.27, 39.14], [2.55, 4.69, 37.14], [0.92, 2.54, 37.05], [-0.84, 3.6, 34.73], [0.87, 6.29, 34.86], [2.42, 4.76, 33.0], [0.89, 2.58, 32.82], [-0.94, 7.29, 53.71], [-2.49, 5.06, 53.96], [-4.24, 6.11, 52.07], [-2.51, 8.79, 51.88], [-0.84, 7.17, 49.56], [-2.48, 5.02, 49.62], [-4.15, 5.96, 47.57], [-2.47, 8.76, 47.58], [-0.75, 7.21, 45.46], [-2.47, 5.02, 45.47], [-4.15, 5.96, 43.35], [-2.47, 8.76, 43.36], [-0.75, 7.21, 41.24], [-2.47, 5.02, 41.25], [-4.15, 5.96, 39.13], [-2.47, 8.76, 39.14], [-0.85, 7.18, 37.14], [-2.49, 5.03, 37.05], [-4.26, 6.11, 34.73], [-2.53, 8.79, 34.86], [-0.99, 7.25, 32.99], [-2.51, 5.06, 32.85]], "largest_force_eV_per_A": 0.028}, "notes_on_the_results": {"warnings": ["In r²SCAN's narrower gaps the two crystals' bands overlap, so charge that passes between them may make the offsets too small.", "The comparison with measurements had no search of the whole zone, and took every spin–orbit shift from r²SCAN, so it doesn't test how the edges of GeTe are found here."]}, "run_times": ["structure search with the learned potential PET-MAD and D3 (116 atoms): 201 s on 16 vCPUs (AMD EPYC).", "r²SCAN+rVV10 potentials and edges of a bulk crystal in our DFT code, 2 runs (2 to 8 atoms): 4 to 11 s each on 16 vCPUs (AMD EPYC).", "HSE06 band edges of a bulk crystal in our DFT code, 2 runs (2 to 8 atoms): 6 to 11 s each on 16 vCPUs (AMD EPYC).", "r²SCAN+rVV10 relaxation of a slab in our DFT code, 3 runs (44 to 116 atoms): 80 to 421 s each on 16 vCPUs (Intel Xeon).", "r²SCAN+rVV10 single point of a slab in our DFT code, 3 runs (44 to 116 atoms): 32 to 264 s each on 16 vCPUs (AMD EPYC, Intel Xeon).", "HSE06 band edges of TiS₃, at listed points and over the zone, in our DFT code (8 atoms): 8 s on 16 vCPUs (AMD EPYC).", "HSE06 band edges of GeTe, at listed points and over the zone, in our DFT code (2 atoms): 11 s on 16 vCPUs (AMD EPYC).", "HSE06 band edges of GeTe over the zone, without and with spin–orbit coupling, each started from r²SCAN, in our DFT code (2 atoms): 110 s on 16 vCPUs (Intel Xeon)."]}